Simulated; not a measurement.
{"material": "Im-3m W(100) on P6₃mc ZnO(10-10)", "family": "metals on semiconductors and insulators", "design": {"substrate": "ZnO", "film": "W", "fit": 1}, "method": "One abrupt interface between two stoichiometric slabs in vacuum, at 0 K, with the film strained to the substrate. Indices are on the axes of each space group's standard setting. Each crystal was relaxed beforehand in r²SCAN+rVV10 in VASP. The learned potential PET-MAD ranked its faces and endings, and with D3 chose the arrangement, and but for magnetic metals and some other magnets set the film's thinning and inner displacements and each slab's far face, which DFT holds as they are. r²SCAN+rVV10 in our DFT code (PAW, 480 eV, dipole correction) relaxed up to 6 Å on each side of the interface, and the same atoms of each slab alone, for up to three pairs of endings. The values are those of the pair with the highest work of separation less the cost of its two cuts, which is the potential's less what the bare slabs gain in DFT. Band edges are those of the unstrained bulk crystals in HSE06, plus any spin–orbit shift from r²SCAN in VASP, lined up by the atoms' potentials in each slab's middle, and followed to the interface along any field there.", "check_against_measurements": {"summary": "The barriers were compared with published measurements on 249 pairs, whatever face was measured and with a pair's two barriers related by its measured gap, and were 0.45 eV off for electrons and 0.53 for holes (root mean square), with the largest misses on wide gaps. Their differences between two substrates under one metal beat predicting none, though for electrons only narrowly without the gaps of over 5 eV, but those between two metals on one substrate didn't: they were 0.44 eV off against 0.38, though 70% of those measured at 0.2 eV or more had the right sign. The works were compared with those of 62 pairs, mostly from liquid drops on ceramics or glass and then raised by 28% (the median by which the solid metals' calculated surface energies exceed their liquids' measured surface tensions), and were 0.76 J/m² too high on average, most of all on nitrides, SiC and diamond, and their differences were worse than predicting none (1.04 against 0.54 J/m²). The dipole is unchecked. Where two metals' barriers were calculated to differ by 0.65 eV or more, the measured difference was typically a third of that, so a ranking of metals is the calculation's, and may not hold in real contacts. The 25 electron barriers that were calculated at 0.6 eV or less, with 1.5 eV or more for holes, were 0.5 eV too low on average. About a fifth of the library was added after this comparison: most of its magnets, ordered alloys and semimetals, every crystal of over 24 atoms, and those with Pr, Nd or a noble gas. Eleven electron barriers with those metals, seven of them Cr's, were then 0.77 eV off, or 0.43 without Cr on BN, which was 2.2 eV too low. Three more were stopped unfinished.", "properties": {"electron barrier": {"bar": "missed, with an error in a change of substrate of 0.63 eV, against a bar of 0.40 and 1.31 for predicting no change", "least_change_taken_as_resolved": "0.65 eV"}, "hole barrier": {"bar": "missed, with an error in a change of substrate of 0.80 eV, against a bar of 0.40 and 1.71 for predicting no change", "least_change_taken_as_resolved": "0.8 eV"}}, "failed": {"a barrier's change between two metals on one substrate": "an error of 0.44 eV, against a bar of 0.40 and 0.38 for predicting no change", "work of separation": "an error in a change of 1.04 J/m², against a bar of 0.45 and 0.54 for predicting no change"}}, "known_limit": "Against measurements of liquid metals on crystals with a gap, this method's works of separation did worse than predicting no change. They are those of ideal, clean faces, and can be many times the measured ones, above all on diamond, SiC and nitrides.", "warnings": ["Nothing tests how far the two crystals would react in time, or whether this interface could be grown. Other faces, endings or oxygen contents can give very different values."], "caution": "Some of these results are doubtful; see the notes after them.", "substrate": {"formula": "ZnO", "space_group": "P6_3mc", "lattice_lengths_A": [3.232, 3.232, 5.202], "face": "(10-10)", "cells_in_the_ending": 1, "outer_planes_before_relaxing": "ZnO, ZnO at 0.9 Å, ZnO at 2.8 Å", "on_the_relaxed_bare_face": "each element's outermost atom lies at a depth of 0.0 Å for O and 0.3 Å for Zn", "hse06_gap_eV": 2.52, "r2scan_rvv10_gap_without_spin_orbit_coupling_eV": 1.19, "spin_orbit_coupling_included": true, "bare_ionisation_energy_eV": 7.07, "bare_electron_affinity_eV": 4.55}, "film": {"formula": "W", "space_group": "Im-3m", "lattice_lengths_A": [3.159, 3.159, 3.159], "face": "(100)", "cells_in_the_ending": 1, "outer_planes_before_relaxing": "W, W at 1.6 Å", "note": "The lattice lengths are the unstrained crystal's, and the bare levels the strained film's.", "bare_work_function_eV": 4.21}, "fit": "5 cells of W(100) on 3 of ZnO(10-10), with [001] along [1-210], in 50.4 Å² and 136 atoms; the film is strained by +2.3% and −1.2% in the plane and −0.3% along its normal", "values": {"electron_barrier_eV": -0.11, "hole_barrier_eV": 2.63, "work_of_separation_J_per_m2": 2.83, "shortest_distance_across_A": 2.02, "interface_dipole_eV": -0.23}, "standard_errors": {"electron_barrier_eV": 0.2, "hole_barrier_eV": 0.2, "interface_dipole_eV": 0.2}, "definitions": {"electron_barrier_eV": "The substrate's conduction edge less the Fermi level.", "hole_barrier_eV": "The Fermi level less the substrate's valence edge.", "work_of_separation_J_per_m2": "The energy to part the interface into two relaxed slabs, with the film still strained.", "shortest_distance_across_A": "The shortest distance between an atom of the substrate and one of the film.", "interface_dipole_eV": "How far joining raises the film's levels against the substrate's, from where a common vacuum level puts them.", "standard_errors": "Rough allowances for tied endings, a field in a slab, charge in r²SCAN's bands or a semimetal's gap on the k-mesh. They aren't statistical, and leave out the method's own error."}, "search": ["the learned potential PET-MAD, with D3's dispersion, relaxed 32 placings, and has a work of separation of 2.71 J/m² for this one", "ZnO ends, before relaxing and in one cell of its face, in ZnO, ZnO at 0.9 Å, ZnO at 2.8 Å"], "other_endings": [], "bonding": "shortest distance across 2.02 Å (W–O, the film's atom first); contacts within 1.17 times their covalent radii and 0.7 Å of both atoms' shortest: W–O 7.9 per nm² at 2.02–2.26 Å, W–Zn 11.9 per nm² at 2.54–2.89 Å", "structure": {"cell_A": [[3.232, 0.0, 0.0], [0.0, 15.606, 0.0], [0.0, 0.0, 48.0]], "symbols": "Zn O Zn O Zn O Zn O Zn O Zn O Zn O Zn O Zn O Zn O Zn O Zn O Zn O Zn O Zn O Zn O Zn O Zn O Zn O Zn O Zn O Zn O Zn O Zn O Zn O Zn O Zn O Zn O Zn O Zn O Zn O Zn O Zn O Zn O Zn O Zn O Zn O Zn O Zn O Zn O Zn O Zn O Zn O Zn O Zn O Zn O Zn O Zn O W W W W W W W W W W W W W W W W W W W W W W W W W W W W W W W W W W W W W W W W", "substrate_atoms": 96, "positions_from_the_learned_potential_A": [[1.61, 15.43, 7.69], [1.61, 3.22, 7.37], [3.23, 2.61, 8.17], [3.23, 0.64, 8.3], [3.23, 15.6, 10.2], [3.23, 3.23, 10.13], [1.62, 2.62, 11.05], [1.61, 0.64, 11.08], [1.62, 0.0, 12.93], [1.62, 3.23, 12.93], [3.23, 2.6, 13.86], [3.23, 0.63, 13.86], [3.23, 0.0, 15.73], [3.23, 3.23, 15.73], [1.62, 2.6, 16.66], [1.62, 0.63, 16.66], [1.62, 0.0, 18.53], [1.62, 3.23, 18.53], [3.23, 2.6, 19.46], [3.23, 0.63, 19.46], [3.23, 0.0, 21.33], [3.23, 3.23, 21.33], [1.62, 2.6, 22.26], [1.62, 0.63, 22.26], [1.69, 15.56, 24.06], [1.72, 3.25, 24.12], [0.1, 2.63, 25.0], [0.06, 0.65, 24.97], [0.25, 15.57, 26.71], [0.4, 3.14, 26.92], [2.09, 2.45, 27.91], [1.81, 0.39, 27.83], [1.61, 5.03, 7.69], [1.61, 8.42, 7.37], [3.23, 7.81, 8.17], [3.23, 5.85, 8.3], [3.23, 5.19, 10.2], [3.23, 8.44, 10.13], [1.62, 7.83, 11.05], [1.61, 5.85, 11.08], [1.62, 5.2, 12.93], [1.62, 8.43, 12.93], [3.23, 7.8, 13.86], [3.23, 5.83, 13.86], [3.23, 5.2, 15.73], [3.23, 8.43, 15.73], [1.62, 7.8, 16.66], [1.62, 5.83, 16.66], [1.62, 5.2, 18.53], [1.62, 8.43, 18.53], [3.23, 7.8, 19.46], [3.23, 5.83, 19.46], [3.23, 5.2, 21.33], [3.23, 8.43, 21.33], [1.62, 7.8, 22.26], [1.62, 5.83, 22.26], [1.6, 5.22, 24.12], [1.54, 8.44, 24.11], [3.16, 7.78, 24.98], [3.21, 5.79, 25.12], [3.18, 5.1, 26.94], [3.11, 8.47, 26.8], [1.54, 7.91, 27.77], [1.54, 5.88, 27.86], [1.61, 10.23, 7.69], [1.61, 13.62, 7.37], [3.23, 13.01, 8.17], [3.23, 11.05, 8.3], [3.23, 10.4, 10.2], [3.23, 13.64, 10.13], [1.62, 13.03, 11.05], [1.61, 11.05, 11.08], [1.62, 10.41, 12.93], [1.62, 13.63, 12.93], [3.23, 13.01, 13.86], [3.23, 11.03, 13.86], [3.23, 10.41, 15.73], [3.23, 13.63, 15.73], [1.62, 13.01, 16.66], [1.62, 11.03, 16.66], [1.62, 10.41, 18.53], [1.62, 13.63, 18.53], [3.23, 13.01, 19.46], [3.23, 11.03, 19.46], [3.23, 10.41, 21.33], [3.23, 13.63, 21.33], [1.62, 13.01, 22.26], [1.62, 11.03, 22.26], [1.49, 10.42, 24.14], [1.72, 13.6, 24.15], [0.1, 12.96, 25.08], [3.09, 11.01, 25.18], [2.78, 10.43, 27.02], [0.51, 13.63, 26.89], [2.26, 13.57, 28.12], [1.07, 10.76, 28.25], [2.49, 1.55, 40.63], [0.87, 15.59, 39.25], [2.48, 1.55, 37.6], [0.86, 15.59, 36.07], [2.48, 1.53, 34.46], [0.86, 15.57, 32.89], [2.47, 1.55, 31.31], [0.71, 3.19, 29.95], [2.49, 14.03, 40.63], [0.87, 12.47, 39.25], [2.48, 14.03, 37.6], [0.86, 12.47, 36.07], [2.49, 14.03, 34.43], [0.88, 12.48, 32.91], [2.5, 14.03, 31.14], [1.04, 0.1, 29.76], [2.49, 10.91, 40.63], [0.87, 9.35, 39.25], [2.48, 10.91, 37.6], [0.86, 9.35, 36.07], [2.49, 10.92, 34.48], [0.88, 9.33, 32.95], [2.49, 10.89, 31.39], [0.88, 12.2, 29.82], [2.49, 7.79, 40.63], [0.87, 6.23, 39.25], [2.48, 7.79, 37.6], [0.86, 6.23, 36.07], [2.49, 7.79, 34.48], [0.86, 6.24, 32.95], [2.5, 7.77, 31.29], [0.92, 9.38, 29.88], [2.49, 4.67, 40.63], [0.87, 3.11, 39.25], [2.48, 4.67, 37.6], [0.86, 3.11, 36.07], [2.48, 4.67, 34.49], [0.86, 3.11, 32.97], [2.44, 4.7, 31.37], [1.01, 6.19, 29.8]], "relaxed_positions_A": [[1.61, 15.43, 7.69], [1.61, 3.22, 7.37], [3.23, 2.61, 8.17], [3.23, 0.64, 8.3], [3.23, 15.6, 10.2], [3.23, 3.23, 10.13], [1.62, 2.62, 11.05], [1.61, 0.64, 11.08], [1.62, 0.0, 12.93], [1.62, 3.23, 12.93], [3.23, 2.6, 13.86], [3.23, 0.63, 13.86], [3.23, 0.0, 15.73], [3.23, 3.23, 15.73], [1.62, 2.6, 16.66], [1.62, 0.63, 16.66], [1.62, 0.0, 18.53], [1.62, 3.23, 18.53], [3.23, 2.6, 19.46], [3.23, 0.63, 19.46], [3.23, 0.0, 21.33], [3.23, 3.23, 21.33], [1.62, 2.6, 22.26], [1.62, 0.63, 22.26], [1.65, 15.58, 24.1], [1.72, 3.26, 24.09], [0.09, 2.64, 24.99], [0.03, 0.66, 25.01], [0.18, 15.68, 26.82], [0.45, 3.2, 26.83], [2.17, 2.65, 27.93], [1.76, 0.48, 27.94], [1.61, 5.03, 7.69], [1.61, 8.42, 7.37], [3.23, 7.81, 8.17], [3.23, 5.85, 8.3], [3.23, 5.19, 10.2], [3.23, 8.44, 10.13], [1.62, 7.83, 11.05], [1.61, 5.85, 11.08], [1.62, 5.2, 12.93], [1.62, 8.43, 12.93], [3.23, 7.8, 13.86], [3.23, 5.83, 13.86], [3.23, 5.2, 15.73], [3.23, 8.43, 15.73], [1.62, 7.8, 16.66], [1.62, 5.83, 16.66], [1.62, 5.2, 18.53], [1.62, 8.43, 18.53], [3.23, 7.8, 19.46], [3.23, 5.83, 19.46], [3.23, 5.2, 21.33], [3.23, 8.43, 21.33], [1.62, 7.8, 22.26], [1.62, 5.83, 22.26], [1.57, 5.22, 24.14], [1.5, 8.47, 24.09], [3.12, 7.8, 24.98], [3.19, 5.82, 25.12], [3.14, 5.12, 26.97], [2.99, 8.49, 26.79], [1.41, 7.94, 27.77], [1.49, 5.87, 27.92], [1.61, 10.23, 7.69], [1.61, 13.62, 7.37], [3.23, 13.01, 8.17], [3.23, 11.05, 8.3], [3.23, 10.4, 10.2], [3.23, 13.64, 10.13], [1.62, 13.03, 11.05], [1.61, 11.05, 11.08], [1.62, 10.41, 12.93], [1.62, 13.63, 12.93], [3.23, 13.01, 13.86], [3.23, 11.03, 13.86], [3.23, 10.41, 15.73], [3.23, 13.63, 15.73], [1.62, 13.01, 16.66], [1.62, 11.03, 16.66], [1.62, 10.41, 18.53], [1.62, 13.63, 18.53], [3.23, 13.01, 19.46], [3.23, 11.03, 19.46], [3.23, 10.41, 21.33], [3.23, 13.63, 21.33], [1.62, 13.01, 22.26], [1.62, 11.03, 22.26], [1.49, 10.44, 24.17], [1.7, 13.62, 24.12], [0.08, 13.0, 25.07], [3.09, 11.04, 25.21], [2.79, 10.45, 27.07], [0.51, 13.73, 26.83], [2.25, 13.46, 28.02], [1.12, 10.71, 28.28], [2.57, 1.57, 40.68], [0.95, 15.61, 39.3], [2.56, 1.57, 37.66], [0.95, 15.61, 36.12], [2.56, 1.55, 34.52], [0.95, 15.58, 32.96], [2.56, 1.55, 31.38], [0.8, 3.17, 30.04], [2.57, 14.05, 40.68], [0.95, 12.49, 39.3], [2.56, 14.05, 37.66], [0.95, 12.49, 36.12], [2.57, 14.05, 34.51], [0.95, 12.49, 32.98], [2.57, 14.05, 31.3], [1.15, 0.01, 29.83], [2.57, 10.93, 40.68], [0.95, 9.37, 39.3], [2.56, 10.93, 37.66], [0.95, 9.37, 36.12], [2.56, 10.93, 34.54], [0.95, 9.36, 33.01], [2.56, 10.91, 31.43], [0.93, 12.31, 29.86], [2.57, 7.81, 40.68], [0.95, 6.25, 39.3], [2.56, 7.81, 37.66], [0.95, 6.25, 36.12], [2.56, 7.81, 34.54], [0.95, 6.26, 32.98], [2.58, 7.82, 31.37], [0.99, 9.41, 29.91], [2.57, 4.69, 40.68], [0.95, 3.13, 39.3], [2.56, 4.69, 37.66], [0.95, 3.13, 36.12], [2.56, 4.69, 34.53], [0.94, 3.13, 33.01], [2.54, 4.73, 31.4], [1.09, 6.32, 29.85]], "largest_force_eV_per_A": 0.073}, "notes_on_the_results": {"warnings": ["The Fermi level has reached r²SCAN's own conduction band, whose carriers hold it back, so the barriers are less sure. The edges are read just behind the relaxed atoms.", "A negative barrier's size isn't reliable, since the edges were corrected after the charge had settled, and the k-mesh misses the band's extremum. It means that there is little or no barrier, and that the other is about the gap."]}, "run_times": ["structure search with the learned potential PET-MAD and D3 (136 atoms): 271 s on 16 vCPUs (AMD EPYC).", "r²SCAN+rVV10 potentials and edges of a bulk crystal in our DFT code (4 atoms): 4 s on 16 vCPUs (AMD EPYC).", "HSE06 band edges of a bulk crystal in our DFT code (4 atoms): 13 s on 16 vCPUs (Intel Xeon).", "r²SCAN+rVV10 relaxation of a slab in our DFT code, 3 runs (40 to 136 atoms): 63 to 779 s each on 16 vCPUs (AMD EPYC, Intel Xeon).", "r²SCAN+rVV10 single point of a slab in our DFT code, 3 runs (40 to 136 atoms): 15 to 243 s each on 16 vCPUs (AMD EPYC)."]}